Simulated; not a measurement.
{"material": "P6₃/mmc LiO(10-12) on P-4m2 InGaSb₂(112) [zincblende (110)]", "family": "junctions of semiconductors and insulators", "design": {"substrate": "InGaSb2", "film": "LiO", "fit": 1}, "method": "One abrupt interface between two stoichiometric slabs in vacuum, at 0 K, with the film strained to the substrate. Indices are on the axes of each space group's standard setting. Each crystal was relaxed beforehand in r²SCAN+rVV10 in VASP. The learned potential PET-MAD ranked its faces and endings, and with D3 chose the arrangement, and but for magnetic metals and some other magnets set the film's thinning and inner displacements and each slab's far face, which DFT holds as they are. r²SCAN+rVV10 in our DFT code (PAW, 480 eV, dipole correction) relaxed up to 6 Å on each side of the interface, and the same atoms of each slab alone, for up to three pairs of endings. The values are those of the pair with the highest work of separation less the cost of its two cuts, which is the potential's less what the bare slabs gain in DFT. Band edges are those of the unstrained bulk crystals in HSE06, plus any spin–orbit shift from r²SCAN in VASP, lined up by the atoms' potentials in each slab's middle, and followed to the interface along any field there.", "check_against_measurements": {"summary": "The valence offsets were compared with published measurements on 103 pairs, whatever face was measured, and the conduction offsets on 40, many of them derived from measured gaps. They were 0.91 and 0.93 eV off (root mean square). Half of the valence offsets were within 0.38 eV, but 19 missed by over 1 eV, and the worst by 3.9 eV. Sorted afterwards, those with a face that is said to be made neutral by a partly filled plane, or with a warning of a field, did no better than predicting no change, and those with a gap of over 6 eV were about 1.2 eV off. The work and the dipole are unchecked. About a fifth of the library was added after this comparison: most of its magnets, ordered alloys and semimetals, every crystal of over 24 atoms, and those with Pr, Nd or a noble gas.", "properties": {"valence offset": {"bar": "missed, with a mean error in a change of 0.92 eV, against a bar of 0.35 and 1.76 for predicting no change", "least_change_taken_as_resolved": "0.95 eV"}, "conduction offset": {"bar": "missed, with a mean error in a change of 0.70 eV, against a bar of 0.35 and 1.42 for predicting no change", "least_change_taken_as_resolved": "0.95 eV"}}}, "warnings": ["InGaSb₂ is a small ordered cell, which stands for a crystal whose mixed atoms are usually disordered. Its gap and band edges may differ from a random one's by a few tenths of an eV.", "Nothing tests how far the two crystals would react in time, or whether this interface could be grown. Other faces, endings or oxygen contents can give very different values."], "caution": "Some of these results are doubtful; see the notes after them.", "substrate": {"formula": "InGaSb2", "space_group": "P-4m2", "lattice_lengths_A": [4.445, 4.445, 6.388], "face": "(112)", "cells_in_the_ending": 1, "outer_planes_before_relaxing": "InGaSb₂, InGaSb₂ at 2.3 Å", "on_the_relaxed_bare_face": "each element's outermost atom lies at a depth of 0.0 Å for Sb, 0.8 Å for In and 0.9 Å for Ga", "hse06_gap_eV": 0.11, "r2scan_rvv10_gap_without_spin_orbit_coupling_eV": 0.06, "spin_orbit_coupling_included": true, "bare_ionisation_energy_eV": 4.49, "bare_electron_affinity_eV": 4.38}, "film": {"formula": "LiO", "space_group": "P6_3/mmc", "lattice_lengths_A": [3.1, 3.1, 7.562], "face": "(10-12)", "cells_in_the_ending": 1, "outer_planes_before_relaxing": "O, LiO at 0.6 Å, Li₂O at 0.8 Å, Li at 1.2 Å", "on_the_relaxed_bare_face": "each element's outermost atom lies at a depth of 0.0 Å for O and 0.2 Å for Li", "note": "The lattice lengths are the unstrained crystal's, and the bare levels the strained film's.", "hse06_gap_eV": 4.36, "r2scan_rvv10_gap_without_spin_orbit_coupling_eV": 2.72, "spin_orbit_coupling_included": false, "bare_ionisation_energy_eV": 6.43, "bare_electron_affinity_eV": 2.07}, "fit": "2 cells of LiO(10-12) on 1 of InGaSb₂(112), with [1-210] along [1-10], in 56.3 Å² and 168 atoms; the film is strained by +1.4% and −3.4% in the plane and +1.1% along its normal", "values": {"valence_offset_eV": -2.44, "conduction_offset_eV": 1.81, "work_of_separation_J_per_m2": 1.3, "shortest_distance_across_A": 1.95, "interface_dipole_eV": -0.5, "alignment": "straddling (type I), with the lower conduction edge in InGaSb₂ and the higher valence edge in InGaSb₂"}, "standard_errors": {}, "definitions": {"valence_offset_eV": "The film's valence edge less the substrate's.", "conduction_offset_eV": "The film's conduction edge less the substrate's.", "work_of_separation_J_per_m2": "The energy to part the interface into two relaxed slabs, with the film still strained.", "shortest_distance_across_A": "The shortest distance between an atom of the substrate and one of the film.", "interface_dipole_eV": "How far joining raises the film's levels against the substrate's, from where a common vacuum level puts them."}, "search": ["the learned potential PET-MAD, with D3's dispersion, relaxed 32 placings of 2 pairs of endings, and has a work of separation of 1.25 J/m² for this one", "InGaSb₂ ends, before relaxing and in one cell of its face, in InGaSb₂, InGaSb₂ at 2.3 Å", "LiO ends, before relaxing and in one cell of its face, in O, LiO at 0.6 Å, Li₂O at 0.8 Å, Li at 1.2 Å", "InGaSb₂'s indices are on its ordered cell's axes, and its (112) is the (110) face of its parent zincblende"], "other_endings": ["in the same DFT with LiO ending in LiO, Li at 0.4 Å, O at 1.2 Å, O at 1.7 Å (the cut goes through a plane of Li₂O₂, and leaves it partly filled, with LiO), which ranks 0.83 J/m² behind: valence offset −1.39 eV, conduction offset +2.86 eV, dipole −0.98 eV and work of separation 0.51 J/m², with a bare ionisation energy of 4.90 eV for LiO and O–In nearest across (its joined cell's furthest atom, of Ga, moved 0.82 Å)"], "bonding": "shortest distance across 1.95 Å (O–Sb, the film's atom first); contacts within 1.17 times their covalent radii and 0.7 Å of both atoms' shortest: O–Sb 1.8 per nm² at 1.95 Å, O–Ga 1.8 per nm² at 2.05 Å, O–In 1.8 per nm² at 2.18 Å, Li–Sb 1.8 per nm² at 2.92 Å", "structure": {"cell_A": [[6.286, 0.0, 0.0], [0.0, 8.962, 0.0], [0.0, 0.0, 53.76]], "symbols": "Sb In Ga Sb Sb In Ga Sb Sb In Ga Sb Sb In Ga Sb Sb In Ga Sb Sb In Ga Sb Sb In Ga Sb Sb In Ga Sb Sb In Ga Sb Sb In Ga Sb O Li O Li Li O Li O O Li O Li Li O Li O O Li O Li Li O Li O O Li O Li Li O Li O O Li O Li Li O Li O O Li O Li Li O Li O O Li O Li Li O Li O O Li O Li Li O Li O O Li O Li Li O Li O O Li O Li Li O Li O O Li O Li Li O Li O O Li O Li Li O Li O O Li O Li Li O Li O O Li O Li Li O Li O O Li O Li Li O Li O O Li O Li Li O Li O", "substrate_atoms": 40, "positions_from_the_learned_potential_A": [[1.5, 8.56, 7.18], [2.68, 1.99, 8.02], [2.7, 6.4, 8.09], [1.28, 4.32, 7.33], [4.77, 6.37, 9.71], [0.08, 8.69, 9.66], [0.04, 4.2, 9.71], [4.76, 2.04, 9.87], [1.57, 4.15, 11.92], [3.14, 6.47, 12.0], [3.14, 1.99, 12.0], [1.57, 8.79, 12.08], [4.71, 1.94, 14.16], [0.0, 4.26, 14.24], [0.0, 8.74, 14.24], [4.71, 6.58, 14.32], [1.57, 8.7, 16.4], [3.14, 2.06, 16.48], [3.14, 6.54, 16.48], [1.57, 4.38, 16.56], [4.71, 6.5, 18.64], [0.0, 8.82, 18.72], [0.0, 4.34, 18.72], [4.71, 2.17, 18.8], [1.57, 4.29, 20.88], [3.14, 6.61, 20.96], [3.14, 2.13, 20.96], [1.57, 8.93, 21.04], [4.69, 2.05, 23.13], [0.0, 4.37, 23.19], [0.01, 8.87, 23.21], [4.75, 6.71, 23.25], [1.53, 8.75, 25.43], [3.09, 2.1, 25.43], [3.27, 6.71, 25.45], [1.68, 4.54, 25.45], [4.34, 6.53, 27.87], [6.16, 8.63, 27.75], [6.0, 4.64, 27.16], [4.92, 2.24, 27.55], [2.25, 5.08, 46.58], [0.69, 1.15, 46.35], [5.4, 0.19, 46.11], [0.68, 7.61, 45.94], [2.26, 3.49, 45.61], [2.25, 6.39, 45.81], [0.68, 5.3, 45.71], [5.4, 1.5, 45.31], [0.68, 3.65, 44.46], [2.25, 8.81, 44.17], [0.68, 7.72, 43.85], [2.25, 6.32, 43.81], [0.68, 1.86, 43.67], [0.68, 4.92, 43.63], [5.4, 3.87, 43.28], [0.68, 0.0, 42.97], [2.25, 2.2, 42.34], [0.68, 7.32, 41.92], [5.39, 6.24, 41.67], [0.68, 4.83, 41.55], [2.25, 0.35, 41.55], [2.25, 3.43, 41.43], [0.68, 2.35, 41.18], [5.39, 7.43, 40.71], [0.68, 0.74, 40.17], [2.25, 5.82, 39.7], [0.68, 4.74, 39.45], [2.25, 3.33, 39.33], [0.68, 7.81, 39.33], [0.68, 1.93, 39.22], [5.4, 0.84, 38.97], [0.68, 5.92, 38.5], [2.25, 8.2, 37.96], [0.68, 4.32, 37.49], [5.39, 3.23, 37.24], [0.68, 1.83, 37.12], [2.25, 6.31, 37.12], [2.25, 0.43, 37.01], [0.68, 8.3, 36.76], [5.39, 4.42, 36.29], [0.68, 6.7, 35.74], [2.25, 2.82, 35.28], [0.68, 1.73, 35.03], [2.25, 0.33, 34.91], [0.68, 4.81, 34.91], [0.68, 7.89, 34.79], [5.4, 6.8, 34.54], [0.68, 2.94, 34.11], [2.2, 5.18, 33.53], [0.69, 1.3, 33.15], [5.41, 0.24, 32.83], [0.7, 7.77, 32.69], [2.26, 3.36, 32.68], [2.2, 6.4, 32.63], [0.69, 5.27, 32.16], [5.4, 1.46, 31.93], [0.7, 3.6, 31.1], [2.34, 8.79, 30.7], [0.68, 7.75, 30.56], [5.16, 6.47, 30.66], [0.68, 1.72, 30.78], [0.69, 4.77, 30.14], [5.22, 3.89, 30.09], [0.65, 0.04, 29.72], [5.4, 5.08, 46.58], [3.83, 1.15, 46.35], [2.26, 0.19, 46.11], [3.82, 7.61, 45.94], [5.4, 3.49, 45.61], [5.39, 6.39, 45.81], [3.82, 5.3, 45.71], [2.26, 1.5, 45.31], [3.83, 3.65, 44.46], [5.4, 8.81, 44.17], [3.82, 7.72, 43.85], [5.39, 6.32, 43.81], [3.82, 1.86, 43.67], [3.82, 4.92, 43.63], [2.25, 3.87, 43.28], [3.82, 0.0, 42.97], [5.4, 2.2, 42.34], [3.82, 7.32, 41.92], [2.25, 6.24, 41.67], [3.82, 4.83, 41.55], [5.4, 0.35, 41.55], [5.4, 3.43, 41.43], [3.82, 2.35, 41.18], [2.25, 7.43, 40.71], [3.82, 0.74, 40.17], [5.39, 5.82, 39.7], [3.82, 4.74, 39.45], [5.39, 3.33, 39.33], [3.82, 7.81, 39.33], [3.82, 1.93, 39.22], [2.25, 0.84, 38.97], [3.82, 5.92, 38.5], [5.39, 8.2, 37.96], [3.82, 4.32, 37.49], [2.25, 3.23, 37.24], [3.82, 1.83, 37.12], [5.4, 6.31, 37.12], [5.4, 0.43, 37.01], [3.82, 8.3, 36.76], [2.25, 4.42, 36.29], [3.82, 6.7, 35.74], [5.39, 2.82, 35.28], [3.82, 1.73, 35.03], [5.39, 0.33, 34.91], [3.82, 4.81, 34.91], [3.82, 7.89, 34.79], [2.25, 6.8, 34.54], [3.82, 2.94, 34.11], [5.44, 5.17, 33.53], [3.82, 1.28, 33.16], [2.24, 0.23, 32.82], [3.78, 7.81, 32.54], [5.36, 3.34, 32.75], [5.45, 6.4, 32.63], [3.82, 5.37, 32.46], [2.25, 1.43, 31.89], [3.81, 3.76, 31.52], [5.34, 8.77, 30.87], [3.84, 7.81, 30.6], [2.49, 6.48, 30.59], [3.83, 1.95, 30.85], [3.81, 4.97, 30.6], [2.48, 3.89, 29.83], [3.9, 2.59, 29.15]], "relaxed_positions_A": [[1.5, 8.56, 7.18], [2.68, 1.99, 8.02], [2.7, 6.4, 8.09], [1.28, 4.32, 7.33], [4.77, 6.37, 9.71], [0.08, 8.69, 9.66], [0.04, 4.2, 9.71], [4.76, 2.04, 9.87], [1.57, 4.15, 11.92], [3.14, 6.47, 12.0], [3.14, 1.99, 12.0], [1.57, 8.79, 12.08], [4.71, 1.94, 14.16], [0.0, 4.26, 14.24], [0.0, 8.74, 14.24], [4.71, 6.58, 14.32], [1.57, 8.7, 16.4], [3.14, 2.06, 16.48], [3.14, 6.54, 16.48], [1.57, 4.38, 16.56], [4.71, 6.5, 18.64], [0.0, 8.82, 18.72], [0.0, 4.34, 18.72], [4.71, 2.17, 18.8], [1.57, 4.29, 20.88], [3.14, 6.61, 20.96], [3.14, 2.13, 20.96], [1.57, 8.93, 21.04], [4.71, 2.02, 23.11], [0.02, 4.33, 23.23], [0.04, 8.85, 23.23], [4.78, 6.69, 23.22], [1.56, 8.71, 25.45], [3.11, 2.1, 25.41], [3.26, 6.64, 25.36], [1.66, 4.5, 25.52], [4.34, 6.42, 27.75], [6.1, 8.56, 27.71], [6.22, 4.56, 27.56], [4.94, 2.2, 27.54], [2.19, 5.1, 46.58], [0.63, 1.17, 46.35], [5.34, 0.21, 46.11], [0.62, 7.63, 45.94], [2.2, 3.51, 45.61], [2.19, 6.41, 45.81], [0.62, 5.32, 45.71], [5.34, 1.52, 45.31], [0.62, 3.67, 44.46], [2.19, 8.83, 44.17], [0.62, 7.75, 43.85], [2.19, 6.34, 43.81], [0.62, 1.88, 43.67], [0.62, 4.94, 43.63], [5.34, 3.9, 43.28], [0.62, 0.02, 42.97], [2.19, 2.22, 42.34], [0.62, 7.34, 41.92], [5.34, 6.26, 41.67], [0.62, 4.85, 41.54], [2.19, 0.37, 41.55], [2.19, 3.45, 41.43], [0.62, 2.37, 41.18], [5.33, 7.45, 40.71], [0.62, 0.76, 40.17], [2.19, 5.84, 39.7], [0.62, 4.76, 39.45], [2.19, 3.35, 39.33], [0.62, 7.83, 39.33], [0.62, 1.95, 39.22], [5.34, 0.86, 38.97], [0.62, 5.94, 38.5], [2.19, 8.22, 37.96], [0.62, 4.34, 37.49], [5.34, 3.25, 37.24], [0.62, 1.85, 37.12], [2.19, 6.33, 37.12], [2.19, 0.45, 37.01], [0.62, 8.32, 36.75], [5.33, 4.44, 36.29], [0.62, 6.72, 35.74], [2.19, 2.84, 35.28], [0.62, 1.75, 35.03], [2.19, 0.35, 34.91], [0.62, 4.83, 34.91], [0.62, 7.91, 34.79], [5.34, 6.82, 34.54], [0.62, 2.98, 34.11], [2.13, 5.2, 33.5], [0.63, 1.37, 33.12], [5.37, 0.33, 32.81], [0.64, 7.81, 32.66], [2.31, 3.36, 32.75], [2.13, 6.42, 32.6], [0.64, 5.28, 32.15], [5.34, 1.55, 31.89], [0.62, 3.75, 30.57], [2.24, 8.84, 30.74], [0.62, 7.75, 30.58], [5.06, 6.59, 30.57], [0.63, 1.81, 30.64], [0.68, 4.77, 29.45], [5.04, 3.84, 30.0], [0.59, 0.02, 29.7], [5.34, 5.1, 46.58], [3.77, 1.17, 46.35], [2.2, 0.21, 46.11], [3.76, 7.63, 45.94], [5.34, 3.51, 45.61], [5.34, 6.41, 45.81], [3.76, 5.32, 45.71], [2.2, 1.52, 45.31], [3.77, 3.67, 44.46], [5.34, 8.83, 44.17], [3.77, 7.75, 43.85], [5.33, 6.34, 43.81], [3.76, 1.88, 43.67], [3.77, 4.94, 43.63], [2.19, 3.9, 43.28], [3.76, 0.02, 42.97], [5.34, 2.22, 42.34], [3.76, 7.34, 41.92], [2.19, 6.26, 41.67], [3.76, 4.85, 41.54], [5.34, 0.37, 41.55], [5.34, 3.45, 41.43], [3.76, 2.37, 41.18], [2.19, 7.45, 40.71], [3.76, 0.76, 40.17], [5.33, 5.84, 39.7], [3.76, 4.76, 39.45], [5.34, 3.35, 39.33], [3.76, 7.83, 39.33], [3.77, 1.95, 39.22], [2.19, 0.86, 38.97], [3.76, 5.94, 38.5], [5.33, 8.22, 37.96], [3.76, 4.34, 37.49], [2.19, 3.25, 37.24], [3.76, 1.85, 37.12], [5.34, 6.33, 37.12], [5.34, 0.45, 37.01], [3.76, 8.32, 36.75], [2.19, 4.44, 36.29], [3.76, 6.72, 35.74], [5.33, 2.84, 35.28], [3.76, 1.75, 35.03], [5.34, 0.35, 34.91], [3.76, 4.83, 34.91], [3.77, 7.91, 34.79], [2.19, 6.82, 34.54], [3.76, 2.96, 34.11], [5.4, 5.19, 33.5], [3.76, 1.3, 33.13], [2.16, 0.31, 32.8], [3.73, 7.86, 32.54], [5.2, 3.36, 32.79], [5.4, 6.41, 32.59], [3.75, 5.44, 32.39], [2.17, 1.52, 31.88], [3.75, 3.79, 31.47], [5.3, 8.84, 30.87], [3.77, 7.93, 30.68], [2.47, 6.59, 30.44], [3.74, 1.92, 30.79], [3.73, 5.0, 30.54], [2.48, 3.9, 29.62], [3.82, 2.57, 29.09]], "largest_force_eV_per_A": 0.053}, "notes_on_the_results": {"warnings": ["r²SCAN inverts InGaSb₂'s bands, at least with spin–orbit coupling, so its shifts are those of its p and s levels at Γ, which were told apart once beforehand. Its edges are less sure for that.", "The joined cell has rearranged, moving an atom of O in LiO by 2.7 Å, and another search could end elsewhere.", "The crystals have begun to react or mix, and the values include that. These atoms have lost at least half of their shortest bonds to their own crystal, and are bonded to the other: 1 O of LiO (from O to Sb)."]}, "run_times": ["structure search with the learned potential PET-MAD and D3 (168 atoms): 497 s on 16 vCPUs (Intel Xeon).", "r²SCAN+rVV10 potentials and edges of a bulk crystal in our DFT code, 2 runs (4 to 8 atoms): 4 s each on 16 vCPUs (AMD EPYC).", "HSE06 band edges of a bulk crystal in our DFT code, 2 runs (4 to 8 atoms): 3 to 6 s each on 16 vCPUs (AMD EPYC).", "r²SCAN+rVV10 relaxation of a slab in our DFT code, 5 runs (40 to 168 atoms): 73 to 1,127 s each on 16 vCPUs (Intel Xeon).", "r²SCAN+rVV10 single point of a slab in our DFT code, 5 runs (40 to 168 atoms): 43 to 409 s each on 16 vCPUs (Intel Xeon)."]}